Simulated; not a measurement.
{"material": "amorphous Si₉₃Ti₇ oxynitride with 23% N", "family": "silicate, aluminate and oxynitride glasses", "design": {"Al": 0, "Mg": 0, "Sr": 0, "La": 0, "Y": 0, "Sc": 0, "Ta": 0, "Ti": 7, "nitrogen": 23}, "nominal_atomic_percent": {"Si": 33.29, "Ti": 2.51, "O": 49.44, "N": 14.77}, "method": "One small cell of this glass, which a learned potential quenched from the melt. r²SCAN in the DFT code relaxed the atoms without spin, in a cell whose volume the potential had set, and HSE06 was run on the result. A gap lies between a cell's highest filled and lowest empty levels at Γ, so tail and defect states count. The formation energy is from the elements' crystals and O₂ and N₂ molecules, with no correction. The quench is many orders of magnitude faster than any real melt's, and the glass has no hydrogen or pores, so a deposited film may be denser or lighter. This composition may crystallise, unmix or lose nitrogen when it is really melted.", "check_against_measurements": "None of these values has been checked against measurements.", "atoms_in_the_cell": {"N": 12, "O": 40, "Si": 27, "Ti": 2}, "shows_crystalline_order": false, "formation_energy_ev_per_atom": -2.408, "r2scan_gap_ev": 1.394, "hse06_gap_ev": 2.51, "relaxation": {"converged": true, "steps": 6, "energy_change_ev": -0.155, "largest_force_left_ev_per_angstrom": 0.037}, "structure_from_the_learned_potential": {"cubic_cell_side_angstrom": 10.334, "positions_angstrom": {"N": [[6.411, 9.213, 7.013], [3.115, 7.309, 0.107], [0.427, 5.196, 4.291], [5.427, 8.613, 1.658], [9.176, 8.679, 7.791], [7.122, 6.429, 7.071], [3.833, 3.015, 6.032], [8.67, 2.043, 3.287], [4.11, 2.4, 8.921], [2.254, 1.861, 0.669], [0.51, 7.682, 5.56], [9.65, 9.703, 3.696]], "O": [[7.163, 0.227, 4.614], [6.348, 7.708, 9.195], [9.199, 6.997, 3.301], [4.718, 5.622, 5.646], [6.211, 2.09, 7.351], [8.673, 1.237, 7.864], [8.192, 8.09, 5.321], [3.381, 1.538, 3.428], [3.589, 7.574, 2.828], [9.217, 4.459, 2.214], [5.726, 2.555, 4.309], [7.113, 2.451, 9.709], [7.993, 8.238, 0.61], [4.68, 0.467, 5.506], [5.511, 8.477, 4.547], [4.355, 5.133, 1.283], [5.949, 6.291, 3.045], [3.023, 4.456, 3.943], [4.813, 1.478, 1.288], [6.28, 10.11, 9.869], [1.191, 2.548, 8.958], [4.123, 9.165, 8.73], [2.989, 9.859, 1.547], [0.965, 3.085, 2.862], [2.637, 4.564, 9.833], [4.258, 6.818, 7.855], [1.799, 5.448, 1.84], [2.145, 5.357, 6.261], [9.854, 2.256, 0.821], [5.375, 4.485, 7.829], [6.781, 5.832, 0.579], [8.203, 3.87, 7.748], [1.782, 7.907, 8.001], [7.496, 0.072, 1.995], [8.622, 6.15, 9.182], [0.029, 0.248, 9.624], [9.862, 5.632, 6.901], [6.444, 3.83, 2.114], [0.658, 10.162, 7.111], [8.009, 4.758, 4.444]], "Si": [[1.583, 4.562, 3.202], [3.295, 1.122, 1.825], [3.244, 7.746, 8.733], [9.225, 5.407, 3.569], [9.773, 2.89, 2.305], [0.545, 8.513, 7.066], [5.428, 5.938, 7.094], [5.871, 5.274, 1.762], [6.839, 9.324, 1.028], [0.689, 1.616, 10.241], [2.642, 2.934, 9.648], [7.617, 2.439, 8.144], [0.69, 5.956, 5.791], [8.444, 5.467, 7.692], [5.211, 7.725, 3.169], [4.326, 1.88, 4.753], [8.342, 0.337, 3.433], [3.688, 8.399, 1.389], [3.415, 4.632, 5.507], [5.969, 9.803, 5.409], [7.769, 8.093, 6.86], [9.697, 0.003, 8.135], [9.542, 8.218, 4.387], [5.749, 9.083, 8.585], [4.816, 2.996, 7.464], [2.945, 5.643, 0.687], [7.52, 6.949, 10.057]], "Ti": [[7.225, 3.27, 3.642], [5.527, 1.659, 10.002]]}}, "structure_relaxed_by_dft": {"cubic_cell_side_angstrom": 10.334, "positions_angstrom": {"N": [[6.41, 9.204, 7.001], [3.105, 7.308, 0.097], [0.419, 5.182, 4.301], [5.412, 8.597, 1.622], [9.195, 8.695, 7.746], [7.122, 6.422, 7.055], [3.848, 3.014, 6.053], [8.632, 2.046, 3.259], [4.116, 2.413, 8.955], [2.251, 1.88, 0.696], [0.498, 7.689, 5.541], [9.636, 9.701, 3.651]], "O": [[7.163, 0.221, 4.612], [6.349, 7.69, 9.176], [9.172, 6.988, 3.31], [4.71, 5.608, 5.645], [6.206, 2.054, 7.452], [8.678, 1.224, 7.891], [8.181, 8.102, 5.311], [3.434, 1.534, 3.423], [3.572, 7.581, 2.803], [9.205, 4.449, 2.244], [5.763, 2.56, 4.362], [7.152, 2.463, 9.766], [7.991, 8.246, 0.597], [4.689, 0.468, 5.515], [5.484, 8.508, 4.51], [4.358, 5.147, 1.282], [5.937, 6.31, 3.054], [3.006, 4.423, 3.962], [4.819, 1.494, 1.246], [6.278, 10.105, 9.828], [1.201, 2.56, 8.971], [4.125, 9.149, 8.737], [3.003, 9.868, 1.539], [0.956, 3.067, 2.857], [2.644, 4.572, 9.836], [4.262, 6.802, 7.854], [1.815, 5.41, 1.851], [2.142, 5.365, 6.278], [9.858, 2.269, 0.81], [5.383, 4.479, 7.83], [6.787, 5.854, 0.587], [8.197, 3.862, 7.755], [1.785, 7.909, 7.979], [7.453, 0.067, 1.985], [8.622, 6.143, 9.181], [0.052, 0.255, 9.63], [9.853, 5.634, 6.896], [6.436, 3.851, 2.126], [0.686, 10.171, 7.125], [7.994, 4.761, 4.466]], "Si": [[1.57, 4.536, 3.214], [3.303, 1.123, 1.826], [3.234, 7.738, 8.715], [9.212, 5.407, 3.585], [9.762, 2.887, 2.301], [0.55, 8.527, 7.033], [5.435, 5.928, 7.085], [5.873, 5.301, 1.774], [6.826, 9.317, 1.015], [0.693, 1.623, 10.242], [2.638, 2.943, 9.683], [7.641, 2.43, 8.197], [0.689, 5.966, 5.784], [8.445, 5.463, 7.688], [5.185, 7.737, 3.142], [4.352, 1.881, 4.765], [8.333, 0.328, 3.414], [3.678, 8.404, 1.37], [3.401, 4.632, 5.518], [5.975, 9.802, 5.39], [7.782, 8.097, 6.849], [9.723, 10.334, 8.144], [9.527, 8.234, 4.358], [5.745, 9.053, 8.568], [4.825, 2.989, 7.489], [2.94, 5.645, 0.698], [7.526, 6.956, 10.052]], "Ti": [[7.233, 3.292, 3.643], [5.552, 1.653, 9.984]]}}, "run_times": ["a learned potential's quench at 7 K/ps in LAMMPS, 4 melts to a run, 4 runs (397 to 402 atoms): 5,057 to 5,286 s each on 4 vCPUs (AMD EPYC).", "a learned potential's quench of 6 small cells in LAMMPS (81 atoms): 276 s on 4 vCPUs (AMD EPYC).", "r²SCAN relaxation, 6 runs (81 atoms): 23 to 66 s each on 16 vCPUs (AMD EPYC).", "r²SCAN single point, 6 runs (81 atoms): 5 to 11 s each on 16 vCPUs (AMD EPYC, Intel Xeon).", "HSE06 single point, 6 runs (81 atoms): 18 to 40 s each on 16 vCPUs (AMD EPYC)."]}